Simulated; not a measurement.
{"property": "how strain changes a point defect's energies", "host": "bixbyite In2O3", "formula": "In2O3", "defect": "Mg on a site of In paired with W on a site of In", "symbol": "Mg_In–W_In", "method": "Plane-wave PAW DFT, in a supercell of 160 sites with one k-point away from Γ, Gaussian smearing of 0.01 eV and no symmetry, at 0 K and without vibrations, dispersion or spin–orbit coupling. Each charge starts from its own lowest site, structure and spin, which a search of many sites, rebonded shapes and random moves had found in r²SCAN and HSE06, without strain and with an older build. HSE06 relaxed the atoms to 0.005 eV/Å without strain, and to 0.01 at each strain of the series. DD-r²SCAN and r²SCAN each moved the atoms again, without strain. Each method has its own lattice and elastic constants, and its cutoff's middle is 510 eV in HSE06, 570 eV in DD-r²SCAN and 570 eV in r²SCAN. DD-r²SCAN is a dielectric-dependent global hybrid on r²SCAN, whose 23.2% of exact exchange is the inverse of r²SCAN's optical permittivity. Each relaxed cell was searched for lower electronic states. A strained one starts from the unstrained structure and magnetic order, so another form may come lower under strain. Dipoles come from the stress less the perfect supercell's, averaged over the defect's own symmetry. Charged formation energies have Kumagai and Oba's correction, with r²SCAN's static permittivity and its slope in the strain. Their dipoles take the band edge's own slope, in place of the program's estimated offset.", "known_error": "Against measurements, and as a share of their mean size, HSE06 missed the volumes of 12 dopants in Si, Ge, GaAs and diamond by 20% on average, the pressure shifts of 16 levels in Si, Ge, GaAs and InP by 19%, and the traceless dipoles of 6 defects in Si and diamond by 26%, with every clear sign right. Most of those levels' shifts are largely the band's own. No other host was checked, and so no oxide or nitride.", "definitions": "Strain and stress are positive in tension. The conventional cell's a lies along x and its b in the plane of x and y, and tensors are listed as xx, yy, zz, yz, xz and xy. The elastic dipole is minus the formation energy's slope in the strain, with the atoms' chemical potentials fixed. The relaxation volume is that energy's slope in the pressure, where 1 Å³ is 6.24 meV/GPa. It's the crystal's change of volume at a fixed number of sites. An atom's listed neighbours are only its nearest, and may leave out bonds that are over about a tenth longer. A charged defect's values depend on where its electrons go, and have the Fermi level tied to the valence band's top unless they name the conduction band. Where a strain splits either edge, dipoles and slopes take its mean, while the series takes the highest valence state and the lowest conduction one. Under biaxial strain the crystal is a film on the named plane with a free face, and under uniaxial stress a bar along the named direction with free sides, both by linear elasticity. Slopes are for the printed orientation under each equivalent plane or direction. The series takes at each sign the one that lowers the energy most, as if the defect could turn. The values hold only for the printed form and its copies under the host's symmetry. Any form on an unlike site or along an unlike bond wasn't strained, though it can lie close in energy and have slopes of the other sign.", "notes": [], "host_crystal": {"space_group": "Ia-3", "a_b_c_Å": {"HSE06": [10.139, 10.139, 10.139], "DD-r²SCAN": [10.079, 10.079, 10.079], "r²SCAN": [10.157, 10.157, 10.157]}, "volume_per_atom_Å3": {"HSE06": 13.03, "DD-r²SCAN": 12.8, "r²SCAN": 13.1}, "bulk_modulus_GPa": {"HSE06": 171, "DD-r²SCAN": 186, "r²SCAN": 169}, "elastic_constants_in_HSE06_GPa": {"C11": 260, "C12": 127, "C44": 67}, "band_gap_eV": {"HSE06": 2.64, "DD-r²SCAN": 3.67, "r²SCAN": 1.67}, "gap_under_pressure_meV_per_GPa": {"HSE06": 37.1, "DD-r²SCAN": 35.6, "r²SCAN": 33.7}, "dipole_to_add_per_unit_charge_for_the_conduction_band_in_HSE06_eV": [6.3, 6.3, 6.3, 0.0, 0.0, 0.0]}, "states": [{"charge": 2, "net_spin_μB": 0, "structure_in_HSE06": {"point_group_within_0.1_Å": "1", "in_words": "One W has 6 O at 1.83 to 2.11 Å, and lies on a site of In, which in the perfect crystal has 6 neighbours at a mean 2.19 Å. One Mg has 4 O at 2.04 to 2.11 Å and 1 O at 2.29 Å, and lies on a site of In, which in the perfect crystal has 6 neighbours at a mean 2.18 Å. The host's other largest moves are O by 0.39 Å and O by 0.32 Å.", "nearest_atoms_Å": ["W -0.02 -1.15 -1.28", "Mg 0.02 1.15 1.28", "O -1.21 -0.63 0.01", "O 0.79 -2.56 -0.36", "O -0.84 -2.52 -2.30", "O 1.11 -0.56 -2.70", "O 1.28 -0.01 -0.23", "O 1.31 2.46 2.17", "O -1.43 1.98 2.55", "O 0.91 -0.27 2.56", "O -0.98 2.29 -0.17", "O -1.36 0.02 -2.42"]}, "Bader_charges_and_volumes_in_HSE06": "W +3.20 e and 9.0 Å³; Mg +1.76 e and 5.2 Å³; the perfect host's In +1.97 e and 12.1 Å³; the perfect host's O -1.32 e and 13.6 Å³", "elastic_dipole_eV": {"HSE06": [-6.1, -6.5, -5.5, 0.1, -0.5, 0.3], "DD-r²SCAN": [-6.8, -7.2, -5.9, 0.0, -0.7, 0.3], "r²SCAN": [-6.3, -6.7, -5.6, 0.0, -0.4, 0.2]}, "relaxation_volume_Å3": {"HSE06": -5.6, "DD-r²SCAN": -5.7, "r²SCAN": -5.9}, "relaxation_volume_with_the_Fermi_level_at_the_conduction_band_Å3": {"HSE06": 6.2, "DD-r²SCAN": 5.7, "r²SCAN": 4.9}, "slopes_of_the_formation_energy": {"meV_per_%_of_biaxial_strain": {"(0 0 1)": {"HSE06": 73, "DD-r²SCAN": 80, "r²SCAN": 74}, "(0 1 0)": {"HSE06": 52, "DD-r²SCAN": 54, "r²SCAN": 51}, "(1 0 0)": {"HSE06": 60, "DD-r²SCAN": 62, "r²SCAN": 60}}, "meV_per_%_of_strain_under_uniaxial_stress": {"[1 1 0], [0 1 -1]": {"HSE06": 21, "DD-r²SCAN": 23, "r²SCAN": 21}, "[1 -1 0]": {"HSE06": 28, "DD-r²SCAN": 32, "r²SCAN": 28}, "[1 0 -1]": {"HSE06": 11, "DD-r²SCAN": 10, "r²SCAN": 12}, "[1 0 1]": {"HSE06": 24, "DD-r²SCAN": 28, "r²SCAN": 23}, "[0 1 1]": {"HSE06": 19, "DD-r²SCAN": 21, "r²SCAN": 21}}}}], "agreement_of_the_methods": "Each of the defect's volumes and slopes has 3 methods. Of the 10 that aren't close to zero, they agree on every sign, and their range is a median 10% of the largest size.", "series_in_HSE06": {"hydrostatic_pressure": {"volume_change_%": [-1.5, 0.0, 1.5], "pressure_GPa": [2.66, 0.0, -2.47], "band_gap_eV": [2.734, 2.637, 2.543], "charge_+2": {"change_in_formation_energy_meV": [-94, 0, 82], "the_same_at_the_conduction_band_meV": [99, 0, -107], "mean_distance_from_W_to_its_5_nearest_O_Å": [1.902, 1.905, 1.907], "mean_distance_from_Mg_to_its_4_nearest_O_Å": [2.075, 2.087, 2.099]}}, "biaxial_strain_on_(0 0 1)_unless_another_is_named": {"strain_%": [-2.0, -1.0, 0.0, 1.0, 2.0], "stress_GPa": [-5.54, -2.7, 0.0, 2.56, 4.99], "volume_change_per_unit_strain": 1.02, "band_gap_eV": [2.72, 2.685, 2.637, 2.558, 2.467], "rise_of_the_valence_top_beyond_its_mean_slope_meV": [38, 15, 0, 13, 33], "charge_+2": {"plane": ["(0 0 1)", "(0 0 1)", null, "(0 1 0)", "(0 1 0)"], "change_in_formation_energy_meV": [-101, -49, 0, 68, 134], "the_same_at_the_conduction_band_meV": [64, 46, 0, -91, -207], "mean_distance_from_W_to_its_5_nearest_O_Å": [1.899, 1.902, 1.905, 1.906, 1.907], "mean_distance_from_Mg_to_its_4_nearest_O_Å": [2.055, 2.07, 2.087, 2.094, 2.102]}}, "uniaxial_stress_along_[1 1 0]_unless_another_is_named": {"strain_%": [-1.0, 0.0, 1.0], "stress_GPa": [-1.81, 0.0, 1.74], "volume_change_per_unit_strain": 0.35, "band_gap_eV": [2.654, 2.637, 2.612], "rise_of_the_valence_top_beyond_its_mean_slope_meV": [5, 0, 3], "charge_+2": {"direction": ["[1 -1 0]", null, "[1 0 -1]"], "change_in_formation_energy_meV": [-19, 0, 12], "the_same_at_the_conduction_band_meV": [14, 0, -38], "mean_distance_from_W_to_its_5_nearest_O_Å": [1.905, 1.905, 1.906], "mean_distance_from_Mg_to_its_4_nearest_O_Å": [2.078, 2.087, 2.086]}}}, "run_times": ["HSE06 relaxation and search for lower states of the perfect supercell, in the DFT code (160 atoms): 33 s on one H200.", "HSE06 relaxation and search for lower states, in the DFT code (160 atoms): 36 s on one H100.", "HSE06 relaxations and searches for lower states under strain of the perfect supercell, in the DFT code (160 atoms): 53 s on one H100.", "HSE06 relaxations and searches for lower states under strain of the perfect supercell, in the DFT code, 4 runs (160 atoms): 68 to 116 s each on one H200.", "HSE06 relaxations and searches for lower states under strain, in the DFT code (160 atoms): 227 s on one H100.", "DD-r²SCAN relaxation and search for lower states of the perfect supercell, in the DFT code (160 atoms): 50 s on one H100.", "DD-r²SCAN relaxation and search for lower states, in the DFT code (160 atoms): 48 s on one H100.", "r²SCAN relaxation and search for lower states of the perfect supercell, in the DFT code (160 atoms): 91 s on 16 vCPUs (AMD EPYC).", "r²SCAN relaxation and search for lower states, in the DFT code (160 atoms): 206 s on 16 vCPUs (AMD EPYC 9755)."]}